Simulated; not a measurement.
{"reaction": "MoF6 + AlI3 → MoF5I + AlFI2", "what": "Exchange of ligands in the gas: F on Mo changes places with I on the Al of AlI3.", "about": "One reaction of two uncharged molecules in the gas. The first is a precursor for atomic layer or chemical vapour deposition, a fragment of one or the product of its earlier exchanges, and the other a co-reactant, etchant, by-product or radical that it may meet. Such reactions run where doses overlap, and are only analogues of those on a surface. The reaction was listed by rule, so the same pair may react faster in another way, and its molecules may never have been made. Each is taken as a monomer, though some, such as BH3 and many of Al's, dimerise. Formulas show which atoms are joined, and no multiple bonds.", "method": {"program": "PySCF 2.15.1, in Gaussian basis sets with density fitting. Elements beyond Kr have scalar-relativistic core potentials, and lighter ones no relativity.", "search": "The learned potential OrbMol-v2 searched each molecule's shapes, conformers and spins. It sought the path from random guesses with the bonds half made, and by drawing the free molecules together, and followed each saddle down on both sides. Isomers of one complex are taken to interconvert freely.", "structures": "The lowest few forms of each molecule and the lowest path's saddles were relaxed in ωB97X-D3(BJ), in def2-TZVP with def2-SVP on C and H. So were that path's intermediates, and the reactants' complex and the deepest one where the potential binds them by over 34 kJ/mol, in one whole spin. That functional also gave the harmonic vibrations (by finite differences), the dipoles, the Mayer bond orders and the Hirshfeld charges, whose free atoms are spherical, spin-restricted Hartree–Fock ones. A structure that is marked as repeated is ωB97X-V's instead, as are its vibrations.", "energies": "Single points on those structures in def2-TZVPD, with no counterpoise correction. ωB97M-V is the main method, and each molecule has the spin that is lowest in it. Open shells are unrestricted, and so is a singlet saddle, pair's complex or molecule with a partly filled d shell, where ωB97X-D3(BJ) finds that lower. Those states were tested for stability only in that functional, from which the others start. The d⁰ molecules of Cr, Ru and Os were tested too, unless a doubt says otherwise, but are taken as open shells only where all four functionals prefer that by 8 kJ/mol or more, since exact exchange favours it. Other singlet molecules are restricted and untested. r²SCAN has no exact exchange, and usually puts barriers too low. Spin–orbit coupling is left out, but for the levels of free O, OH and halogen atoms, which are from separate first-order PBE0 runs in our DFT code.", "CCSD(T)": "On restricted Hartree–Fock orbitals with a frozen core, in def2-TZVPP, plus MP2's change on going to def2-QZVPP. It isn't extrapolated to a complete basis. Transition metals' outer s and p shells, and the d shells of Ga to Br and In to I, are correlated in these valence bases with no counterpoise correction, which overbinds their saddles and complexes (by up to 26 kJ/mol, or 39%, in a few tests in MP2).", "thermal_terms": "Ideal gases at 1 bar, of rigid rotors with unscaled harmonic vibrations, each in one conformer. The entropy of modes under about 100 cm⁻¹ is damped by Grimme's formula. All the methods share these terms.", "rates": "Transition-state theory from the free reactants over each saddle, with Eckart's tunnelling. That is in series with their meeting, as hard spheres 5 Å across, and with the products' parting, by detailed balance with such a meeting (or for a single product, with its falling apart at kT/h). They're forward rates, in the limit of high pressure, with any complex in a steady state. An error of 10 kJ/mol changes one eightfold at 300 °C. The shared entropies' error can be tenfold too, and isn't in the spread."}, "known_errors": ["Against measurements on small molecules, ωB97M-V missed three of our five marks. Its reaction enthalpies are off by 7 kJ/mol on average (8%) in 27 cases with no transition metal, which passed, and by 20 (24%) in 14 with one, which missed. Its 16 rates of abstraction are off threefold on average, which passed. Its 12 other rates are off twentyfold, and their changes between like cases by 106%, which missed. The worst are its only two of transition metals: Ti(NMe2)4 with NH3 is ten million times too slow, for no known reason, and Fe(CO)4 with H2, which changes spin, 20,000 times too fast. Its 20 activation energies are off by 7 kJ/mol (42%), which missed. In that order CCSD(T), which lacks that Ti case, is off by 6%, 16%, elevenfold, eightfold and 21%. Four more cases have no calculated rate. Nearly all the rates are of silanes and germanes, and none is of Mo, W, Ru, Rh or Ir, nor of an exchange between centres, a silylation, an addition to an oxo or a transfer of O.", "In 47 random cases with a rate, most of them small, a separate search from other random starts gave one over ten times higher in 1 (2%), by 300,000 times, and over ten times lower in 2.", "DFT refines only the potential's lowest saddle for a stage, unless that fails. "], "molecules": {"MoF6": {"spin": "singlet", "reacting_bonds": ["Mo–F 1.82 Å, order 0.97"], "charges_e": ["Mo +1.15"], "dipole_D": 0.0, "symmetry_number": 24}, "AlI3": {"spin": "singlet", "reacting_bonds": ["Al–I 2.43 Å, order 1.29"], "charges_e": ["Al +0.35"], "dipole_D": 0.01, "symmetry_number": 6}, "MoF5I": {"spin": "singlet", "reacting_bonds": ["Mo–I 2.58 Å, order 1.40"], "charges_e": ["Mo +1.00"], "dipole_D": 2.14, "symmetry_number": 4}, "AlFI2": {"spin": "singlet", "reacting_bonds": ["Al–F 1.64 Å, order 1.14"], "charges_e": ["Al +0.50"], "dipole_D": 0.93, "symmetry_number": 2}}, "reaction_enthalpy_at_298_K_kJ_mol": {"ωB97M-V": 15.4, "PW6B95-D3(BJ)": -2.4, "PBE0-D3(BJ)": 5.8, "r²SCAN-D4": 0.6, "CCSD(T)": -5.9, "range": "21.3 kJ/mol, of values near zero", "signs": "differ"}, "of_which_zero_point_kJ_mol": -1.4, "reaction_entropy_at_298_K_J_mol_K": 28.5, "ωB97M-V_reaction_free_energy_at_1_bar_kJ_mol": {"100 °C": 4.7, "200 °C": 1.8, "300 °C": -1.1, "400 °C": -4.1}, "paths": [{"whole_spin": "singlet", "tries": 192, "path": "The lowest found. A lower one may exist.", "stages": [{"repeated": "So it was repeated in ωB97X-V, which gave any structure and vibrations here.", "saddle_between": "the reactants' complex and an intermediate with both the old and the new bonds, by descents in DFT", "imaginary_mode_cm-1": "61i", "enthalpy_over_the_free_reactants_at_298_K_kJ_mol": {"ωB97M-V": -13.6, "PW6B95-D3(BJ)": -21.5, "PBE0-D3(BJ)": -15.3, "r²SCAN-D4": -21.5, "range": "7.9 kJ/mol, 44% of their mean size", "signs": "agree"}, "of_which_zero_point_kJ_mol": 3.1, "entropy_at_298_K_J_mol_K": -162.4, "parting": ["Mo–F 2.00 Å, order 0.46", "Al–I 2.51 Å, order 1.01"], "forming": ["Mo–I 3.75 Å, order 0.24", "Al–F 1.89 Å, order 0.42"], "charge_on_the_first_reactants_atoms_e": 0.22, "structure_Å": "Mo 0.00 0.00 0.00; F -1.10 -1.42 0.18; F 0.92 -0.74 1.35; F 1.47 0.89 -0.55; F -1.34 0.99 -0.65; F 0.38 -0.85 -1.55; F 0.03 1.55 1.26; Al -1.03 2.26 2.65; I 0.58 2.54 4.50; I -2.52 0.24 2.77; I -2.03 4.26 1.60"}, {"repeated": "So it was repeated in ωB97X-V, which gave any structure and vibrations here.", "saddle_between": "an intermediate with both the old and the new bonds and the products' complex, by descents in DFT", "imaginary_mode_cm-1": "46i", "enthalpy_over_the_free_reactants_at_298_K_kJ_mol": {"ωB97M-V": -0.6, "PW6B95-D3(BJ)": -14.3, "PBE0-D3(BJ)": -6.4, "r²SCAN-D4": -4.7, "range": "13.7 kJ/mol, of values near zero", "signs": "too near zero to tell"}, "of_which_zero_point_kJ_mol": 1.6, "entropy_at_298_K_J_mol_K": -152.6, "parting": ["Mo–F 3.38 Å, order 0.04", "Al–I 2.85 Å, order 0.39"], "forming": ["Mo–I 2.78 Å, order 1.02", "Al–F 1.66 Å, order 1.05"], "charge_on_the_first_reactants_atoms_e": -0.06, "structure_Å": "Mo 0.00 0.00 0.00; F -1.80 0.25 -0.10; F 0.67 -1.64 -0.38; F -0.19 0.19 -1.80; F 0.12 1.62 0.79; F -0.30 -0.76 1.60; F 2.07 0.33 2.65; Al 3.54 -0.07 1.98; I 5.43 1.48 2.28; I 3.95 -2.48 1.72; I 2.62 0.72 -0.60"}], "lowest_complexes_found": [{"what": "the products' complex", "enthalpy_over_the_free_reactants_at_298_K_kJ_mol": {"ωB97M-V": -65.7, "PW6B95-D3(BJ)": -86.7, "PBE0-D3(BJ)": -61.4, "r²SCAN-D4": -74.2, "range": "25.3 kJ/mol, 35% of their mean size", "signs": "agree"}, "entropy_at_298_K_J_mol_K": -175.2, "parting": ["Mo–F 2.19 Å, order 0.38", "Al–I 3.70 Å, order 0.00"], "forming": ["Mo–I 2.56 Å, order 1.56", "Al–F 1.77 Å, order 0.66"], "other_bonds_between_the_two": ["F–Al 1.77 Å, order 0.66"], "charge_on_the_first_reactants_atoms_e": -0.13}, {"what": "an intermediate with both the old and the new bonds", "enthalpy_over_the_free_reactants_at_298_K_kJ_mol": {"ωB97M-V": -36.3, "PW6B95-D3(BJ)": -46.5, "PBE0-D3(BJ)": -33.3, "r²SCAN-D4": -36.2, "range": "13.2 kJ/mol, 35% of their mean size", "signs": "agree"}, "entropy_at_298_K_J_mol_K": -163.7, "parting": ["Mo–F 2.18 Å, order 0.35", "Al–I 2.60 Å, order 0.64"], "forming": ["Mo–I 2.87 Å, order 0.90", "Al–F 1.76 Å, order 0.68"], "charge_on_the_first_reactants_atoms_e": -0.05}, {"what": "the reactants' complex", "enthalpy_over_the_free_reactants_at_298_K_kJ_mol": {"ωB97M-V": -33.8, "PW6B95-D3(BJ)": -41.8, "PBE0-D3(BJ)": -35.9, "r²SCAN-D4": -43.4, "range": "9.6 kJ/mol, 25% of their mean size", "signs": "agree"}, "entropy_at_298_K_J_mol_K": -146.5, "parting": ["Mo–F 1.93 Å, order 0.55", "Al–I 2.46 Å, order 1.18"], "forming": ["Mo–I 4.38 Å, order 0.03", "Al–F 1.96 Å, order 0.34"], "charge_on_the_first_reactants_atoms_e": 0.25}]}], "rates": {"°C": [100, 200, 300, 400], "log10_rate_constant_cm3_per_molecule_and_s": {"ωB97M-V": [-14.5, -14.5, -14.5, -14.5], "PW6B95-D3(BJ)": [-12.7, -13.1, -13.4, -13.6], "PBE0-D3(BJ)": [-13.7, -13.9, -14.0, -14.1], "r²SCAN-D4": [-13.9, -14.0, -14.1, -14.1], "range": [1.8, 1.4, 1.1, 0.9]}, "ωB97M-V_log10_chance_per_collision": [-4.7, -4.8, -4.8, -4.9], "ωB97M-V_limited_at_300_°C_by": "a saddle", "ωB97M-V_tunnelling_factor_at_the_highest_saddle": [1.0, 1.0, 1.0, 1.0]}, "doubts": ["Some of these results are doubtful; see the notes after them."], "notes_on_the_results": {"doubts": ["Its highest saddle lies below the free reactants in electronic energy, where transition-state theory overstates the rate. No barrier was sought on the way into the complex before it."]}, "run_times": ["search over shapes, conformers and spins, with the learned potential OrbMol-v2, 4 runs (4 to 7 atoms): 13 to 24 s each on 4 vCPUs (AMD EPYC).", "ωB97X-D3(BJ) relaxations and vibrations, and single points in four functionals, in PySCF, 4 runs (4 to 7 atoms): 112 to 461 s each on 8 vCPUs (AMD EPYC, Intel Xeon).", "search for a reaction's path, with the learned potential OrbMol-v2, 2 runs (11 atoms): 252 to 366 s each on 16 vCPUs (AMD EPYC, Intel Xeon).", "ωB97X-D3(BJ) saddle search and vibrations, and single points in four functionals, in PySCF, 2 runs (11 atoms): 12,394 to 16,898 s each on 16 vCPUs (AMD EPYC, Intel Xeon).", "ωB97X-V saddle search and vibrations, and single points in four functionals, in PySCF, 2 runs (11 atoms): 6,171 to 8,756 s each on 32 vCPUs (AMD EPYC).", "ωB97X-D3(BJ) relaxation of a complex, its vibrations, and single points in four functionals, in PySCF, 3 runs (11 atoms): 1,677 to 3,104 s each on 16 vCPUs (AMD EPYC).", "CCSD(T) in a triple-zeta basis, and MP2 in that and a quadruple-zeta one, in PySCF, 2 runs (7 atoms): 585 to 1,601 s each on 16 vCPUs (AMD EPYC).", "CCSD(T) in a triple-zeta basis, and MP2 in that and a quadruple-zeta one, in PySCF, 2 runs (4 atoms): 117 to 289 s each on 8 vCPUs (AMD EPYC)."]}